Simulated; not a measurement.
{"material": "I4₁md TaP(001) on C2/c SrSiO₃(11-1)", "family": "metals on semiconductors and insulators", "design": {"substrate": "SrSiO3", "film": "TaP", "fit": 1}, "method": "One abrupt interface between two stoichiometric slabs in vacuum, at 0 K, with the film strained to the substrate. The bulk runs that line the slabs up are on that build too, but HSE06's edges are from an earlier one, and keep the places that they have there against the middle of r²SCAN+rVV10's gap. Indices are on the axes of each space group's standard setting. Each crystal was relaxed beforehand in r²SCAN+rVV10 in VASP. The learned potential PET-MAD ranked its faces and endings, and with D3 chose the arrangement, and but for magnetic metals and some other magnets set the film's thinning and inner displacements and each slab's far face, which DFT holds as they are. On earlier builds of our DFT code (PAW, 480 eV, dipole correction), r²SCAN+rVV10 first relaxed up to 6 Å on each side of the interface, and the same atoms of each slab alone, for up to three pairs of endings. The reported pair is the one that then had the highest work of separation less the cost of its two cuts, which is the potential's less what the bare slabs gain in DFT. The (001) of TaP is cut with its metal outermost. Wherever its bare slab's outer plane isn't yet wholly of P, the method starts that slab again with its outer bilayer slid and turned over, so that each Ta lies over an atom of P in the next bilayer, and each P over one of Ta. The film is then joined to the substrate again. PET-MAD, with D3, tries 48 placings of the two relaxed slabs as rigid bodies, and r²SCAN+rVV10 relaxes the best. That cell ends 0.64 J/m² below the first, so it's reported, and its positions from the learned potential are that placing's. In the reported joined cell, TaP's outer plane is wholly of P. The other bare slab is the search's own, and may not be its lowest. Band edges are those of the unstrained bulk crystals in HSE06, plus any spin–orbit shift, lined up by the atoms' potentials in each slab's middle, and followed to the interface along any field there. The spin–orbit shifts of SrSiO₃ are from r²SCAN in VASP.", "check_against_measurements": {"summary": "The barriers were compared with published measurements on 249 pairs, whatever face was measured and with a pair's two barriers related by its measured gap, and were 0.45 eV off for electrons and 0.53 for holes (root mean square), with the largest misses on wide gaps. Their differences between two substrates under one metal beat predicting none, though for electrons only narrowly without the gaps of over 5 eV, but those between two metals on one substrate didn't: they were 0.44 eV off against 0.38, though 70% of those measured at 0.2 eV or more had the right sign. The works were compared with those of 62 pairs, mostly from liquid drops on ceramics or glass and then raised by 28% (the median by which the solid metals' calculated surface energies exceed their liquids' measured surface tensions), and were 0.76 J/m² too high on average, most of all on nitrides, SiC and diamond, and their differences were worse than predicting none (1.04 against 0.54 J/m²). The dipole is unchecked. Where two metals' barriers were calculated to differ by 0.65 eV or more, the measured difference was typically a third of that, so a ranking of metals is the calculation's, and may not hold in real contacts. The 25 electron barriers that were calculated at 0.6 eV or less, with 1.5 eV or more for holes, were 0.5 eV too low on average. About a fifth of the library was added after this comparison: most of its magnets, ordered alloys and semimetals, every crystal of over 24 atoms, and those with Pr, Nd or a noble gas. Eleven electron barriers with those metals, seven of them Cr's, were then 0.77 eV off, or 0.43 without Cr on BN, which was 2.2 eV too low. Three more were stopped unfinished.", "properties": {"electron barrier": {"bar": "missed, with an error in a change of substrate of 0.63 eV, against a bar of 0.40 and 1.31 for predicting no change", "least_change_taken_as_resolved": "0.65 eV"}, "hole barrier": {"bar": "missed, with an error in a change of substrate of 0.80 eV, against a bar of 0.40 and 1.71 for predicting no change", "least_change_taken_as_resolved": "0.8 eV"}}, "failed": {"a barrier's change between two metals on one substrate": "an error of 0.44 eV, against a bar of 0.40 and 0.38 for predicting no change", "work of separation": "an error in a change of 1.04 J/m², against a bar of 0.45 and 0.54 for predicting no change"}}, "known_limit": "Against measurements of liquid metals on crystals with a gap, this method's works of separation did worse than predicting no change. They are those of ideal, clean faces, and can be many times the measured ones, above all on diamond, SiC and nitrides.", "warnings": ["Only those faces of SrSiO₃ that have small cells were tried, so it may have one of lower energy.", "Nothing tests how far the two crystals would react in time, or whether this interface could be grown. Other faces, endings or oxygen contents can give very different values."], "caution": "Some of these results are doubtful; see the notes after them.", "substrate": {"formula": "SrSiO3", "space_group": "C2/c", "lattice_lengths_A": [12.29, 7.119, 10.878], "face": "(11-1)", "cells_in_the_ending": 1, "outer_planes_before_relaxing": "O, SiO₂ at 1.2 Å, Sr₂ at 1.6 Å, O₂ at 2.0 Å (the cut goes through a plane of SrSiO₃, and leaves it partly filled, with SrSiO₂)", "on_the_relaxed_bare_face": "each element's outermost atom lies at a depth of 0.0 Å for O, 0.9 Å for Si and 1.5 Å for Sr", "hse06_gap_eV": 6.45, "r2scan_rvv10_gap_without_spin_orbit_coupling_eV": 5.24, "spin_orbit_coupling_included": true, "bare_ionisation_energy_eV": 7.96, "bare_electron_affinity_eV": 1.51}, "film": {"formula": "TaP", "space_group": "I4_1md", "lattice_lengths_A": [3.318, 3.318, 11.35], "face": "(001)", "cells_in_the_ending": 1, "outer_planes_before_relaxing": "Ta, P at 0.9 Å, Ta at 2.8 Å", "on_the_relaxed_bare_face": "each element's outermost atom lies at a depth of 0.0 Å for P and 1.0 Å for Ta", "note": "The lattice lengths are the unstrained crystal's, and the bare levels the strained film's.", "bare_work_function_eV": 4.42}, "fit": "15 cells of TaP(001) on 2 of SrSiO₃(11-1), with [2-10] along [1-10], in 155.4 Å² and 390 atoms; the film is strained by −1.6% and −4.3% in the plane and +3.0% along its normal", "values": {"electron_barrier_eV": 2.19, "hole_barrier_eV": 4.26, "work_of_separation_J_per_m2": 0.41, "shortest_distance_across_A": 1.73, "interface_dipole_eV": 0.72}, "standard_errors": {}, "definitions": {"electron_barrier_eV": "The substrate's conduction edge less the Fermi level.", "hole_barrier_eV": "The Fermi level less the substrate's valence edge.", "work_of_separation_J_per_m2": "The energy to part the interface into two relaxed slabs, with the film still strained.", "shortest_distance_across_A": "The shortest distance between an atom of the substrate and one of the film.", "interface_dipole_eV": "How far joining raises the film's levels against the substrate's, from where a common vacuum level puts them."}, "search": ["the learned potential PET-MAD, with D3's dispersion, relaxed 32 placings, and has a work of separation of 1.39 J/m² for the first joined cell, against its own bare slabs", "SrSiO₃ ends, before relaxing and in one cell of its face, in O, SiO₂ at 1.2 Å, Sr₂ at 1.6 Å, O₂ at 2.0 Å (the cut goes through a plane of SrSiO₃, and leaves it partly filled, with SrSiO₂)", "TaP ends, before relaxing and in one cell of its face, in Ta, P at 0.9 Å, Ta at 2.8 Å"], "other_endings": [], "bonding": "shortest distance across 1.73 Å (P–O, the film's atom first); contacts within 1.17 times their covalent radii and 0.7 Å of both atoms' shortest: P–O 0.6 per nm² at 1.73 Å, Ta–O 0.6 per nm² at 2.30 Å, P–Sr 2.6 per nm² at 3.19–3.39 Å", "structure": {"cell_A": [[7.102, 0.0, 0.0], [-0.164, 21.884, 0.0], [0.0, 0.0, 51.84]], "symbols": "O O Si O Sr Sr O O O Si O Si O O Sr Sr O O Si O Si O O O Sr Sr O O Si O O Si O O Sr Sr O O O Si O Si O O Sr Sr O O Si O Si O O O Sr Sr O O Si O O Si O O Sr Sr O O O Si O Si O O Sr Sr O O Si O Si O O O Sr Sr O O Si O O Si O O Sr Sr O O O Si O Si O O Sr Sr O O Si O Si O O O Sr Sr O Si O O O O Si O Sr Sr O O O Si O Si O O Sr Sr O O Si O Si O O O Sr Sr O O Si O O Si O O Sr Sr O O O Si O Si O O Sr Sr O O Si O Si O O O Sr Sr O O Si O O Si O O Sr Sr O O O Si O Si O O Sr Sr O O Si O Si O O O Sr Sr O O Si O O Si O O Sr Sr O O O Si O Si O O Sr Sr O O Si O Si O O O Sr Sr O Si O O P Ta P Ta P Ta P Ta P Ta P Ta P Ta P Ta P Ta P Ta P Ta P Ta P Ta P Ta P Ta P Ta P Ta P Ta P Ta P Ta P Ta P Ta P Ta P Ta P Ta P Ta P Ta P Ta P Ta P Ta P Ta P Ta P Ta P Ta P Ta P Ta P Ta P Ta P Ta P Ta P Ta P Ta P Ta P Ta P Ta P Ta P Ta P Ta P Ta P Ta P Ta P Ta P Ta P Ta P Ta P Ta P Ta P Ta P Ta P Ta P Ta P Ta P Ta P Ta P Ta P Ta P Ta P Ta P Ta P Ta P Ta P Ta P Ta P Ta P Ta", "substrate_atoms": 240, "positions_from_the_learned_potential_A": [[2.87, 5.19, 6.78], [3.14, 7.92, 7.68], [3.39, 6.34, 7.7], [5.06, 6.26, 7.94], [5.39, 8.81, 8.3], [1.75, 3.68, 8.25], [0.52, 9.97, 8.54], [6.81, 4.49, 8.91], [2.73, 5.9, 9.23], [6.01, 5.82, 9.21], [0.78, 1.71, 9.44], [0.36, 0.18, 9.59], [6.7, 7.19, 9.71], [5.79, 0.22, 9.83], [1.84, 8.24, 9.89], [5.51, 2.8, 10.23], [5.0, 5.37, 10.46], [4.09, 9.21, 10.49], [3.35, 5.26, 10.61], [3.05, 3.68, 10.54], [4.75, 10.55, 11.06], [0.93, 10.63, 11.06], [4.06, 0.87, 11.62], [2.96, 6.24, 11.79], [1.94, 1.97, 11.98], [5.39, 7.4, 12.1], [5.78, 10.07, 12.28], [6.55, 2.96, 12.33], [0.34, 10.01, 12.5], [0.72, 8.47, 12.57], [6.49, 5.61, 13.35], [6.87, 4.06, 13.43], [0.76, 0.15, 13.63], [1.43, 4.02, 13.65], [1.82, 6.66, 13.85], [5.35, 1.15, 13.95], [4.26, 7.72, 14.24], [3.2, 2.25, 14.36], [6.24, 3.5, 14.86], [2.45, 3.55, 14.89], [4.22, 10.34, 15.29], [3.87, 8.79, 15.35], [3.14, 4.88, 15.43], [2.21, 8.69, 15.55], [5.37, 5.86, 15.82], [1.86, 0.39, 15.82], [1.43, 3.02, 16.1], [0.5, 6.83, 16.22], [6.87, 2.93, 16.29], [6.52, 1.38, 16.35], [1.19, 8.16, 16.76], [4.51, 8.21, 16.79], [0.44, 9.46, 17.29], [6.48, 4.0, 17.41], [5.39, 10.57, 17.7], [1.82, 5.06, 17.8], [2.21, 7.7, 18.0], [2.97, 0.62, 18.02], [3.87, 7.65, 18.22], [4.25, 6.1, 18.29], [2.92, 3.27, 19.05], [3.31, 1.72, 19.12], [4.21, 8.75, 19.33], [4.96, 1.67, 19.34], [5.35, 4.31, 19.55], [1.7, 9.75, 19.65], [0.69, 5.37, 19.94], [6.65, 10.85, 20.06], [2.67, 1.16, 20.56], [5.98, 1.21, 20.58], [0.65, 8.0, 20.99], [0.3, 6.44, 21.05], [6.67, 2.54, 21.13], [5.75, 6.35, 21.24], [1.8, 3.51, 21.52], [5.31, 8.99, 21.52], [4.96, 0.68, 21.8], [4.03, 4.49, 21.92], [3.3, 0.58, 21.99], [2.87, 9.97, 22.05], [4.73, 5.82, 22.46], [0.94, 5.87, 22.48], [3.97, 7.12, 22.98], [2.92, 1.66, 23.1], [1.82, 8.22, 23.39], [5.35, 2.71, 23.49], [5.74, 5.35, 23.7], [6.42, 9.22, 23.71], [0.3, 5.31, 23.92], [0.68, 3.76, 23.99], [6.45, 0.9, 24.78], [6.75, 10.3, 24.85], [0.63, 6.42, 25.02], [1.31, 10.25, 25.06], [1.78, 1.98, 25.24], [5.23, 7.4, 25.36], [4.21, 3.14, 25.54], [3.11, 8.5, 25.72], [6.16, 9.68, 26.29], [2.34, 9.77, 26.28], [4.13, 5.7, 26.81], [3.83, 4.11, 26.73], [3.09, 0.16, 26.86], [2.18, 4.0, 26.88], [5.34, 1.13, 27.43], [1.66, 6.58, 27.12], [1.38, 9.16, 27.51], [0.49, 2.18, 27.64], [6.81, 9.19, 27.75], [6.4, 7.66, 27.9], [1.17, 3.54, 28.14], [4.46, 3.47, 28.11], [0.37, 4.88, 28.43], [6.57, 10.35, 28.8], [5.42, 5.69, 29.1], [1.8, 0.56, 29.05], [2.14, 3.12, 29.39], [3.8, 3.01, 29.63], [4.04, 1.43, 29.64], [4.36, 4.13, 30.58], [2.78, 16.13, 6.78], [3.06, 18.86, 7.68], [3.31, 17.28, 7.7], [4.98, 17.2, 7.94], [5.31, 19.75, 8.3], [1.67, 14.62, 8.25], [0.43, 20.91, 8.54], [6.73, 15.43, 8.91], [2.64, 16.84, 9.23], [5.93, 16.77, 9.21], [0.7, 12.65, 9.44], [0.28, 11.12, 9.59], [6.62, 18.13, 9.71], [5.7, 11.16, 9.83], [1.76, 19.19, 9.89], [5.43, 13.74, 10.23], [4.92, 16.31, 10.46], [4.01, 20.16, 10.49], [3.27, 16.2, 10.61], [2.97, 14.62, 10.54], [4.67, 21.49, 11.06], [0.85, 21.57, 11.06], [3.98, 11.82, 11.62], [2.88, 17.18, 11.79], [1.86, 12.92, 11.98], [5.31, 18.34, 12.1], [5.7, 21.01, 12.28], [6.47, 13.9, 12.33], [0.26, 20.95, 12.5], [0.64, 19.41, 12.57], [6.41, 16.55, 13.35], [6.79, 15.01, 13.43], [0.67, 11.09, 13.63], [1.35, 14.96, 13.65], [1.74, 17.6, 13.85], [5.27, 12.09, 13.95], [4.17, 18.66, 14.24], [3.12, 13.19, 14.36], [6.15, 14.44, 14.86], [2.36, 14.49, 14.89], [4.13, 21.28, 15.29], [3.79, 19.73, 15.35], [3.06, 15.82, 15.43], [2.13, 19.63, 15.55], [5.29, 16.8, 15.82], [1.78, 11.33, 15.82], [1.34, 13.97, 16.1], [0.42, 17.78, 16.22], [6.79, 13.87, 16.29], [6.44, 12.32, 16.35], [1.11, 19.11, 16.76], [4.42, 19.16, 16.79], [0.35, 20.41, 17.29], [6.4, 14.94, 17.41], [5.31, 21.51, 17.7], [1.74, 16.0, 17.8], [2.13, 18.64, 18.0], [2.88, 11.57, 18.02], [3.79, 18.59, 18.22], [4.17, 17.05, 18.29], [2.84, 14.21, 19.05], [3.22, 12.66, 19.12], [4.12, 19.69, 19.33], [4.88, 12.62, 19.34], [5.27, 15.26, 19.55], [1.62, 20.69, 19.65], [0.61, 16.31, 19.94], [6.57, 21.79, 20.06], [2.58, 12.1, 20.56], [5.9, 12.15, 20.58], [0.57, 18.94, 20.99], [0.22, 17.39, 21.05], [6.59, 13.48, 21.13], [5.67, 17.29, 21.24], [1.72, 14.46, 21.52], [5.23, 19.93, 21.52], [4.88, 11.62, 21.8], [3.95, 15.43, 21.92], [3.22, 11.53, 21.99], [2.79, 20.92, 22.05], [4.65, 16.76, 22.46], [0.86, 16.81, 22.48], [3.89, 18.06, 22.98], [2.83, 12.6, 23.1], [1.74, 19.17, 23.39], [5.27, 13.66, 23.49], [5.66, 16.3, 23.7], [6.34, 20.16, 23.71], [0.22, 16.25, 23.92], [0.6, 14.7, 23.99], [6.37, 11.85, 24.78], [6.67, 21.25, 24.85], [0.54, 17.36, 25.02], [1.23, 21.19, 25.06], [1.7, 12.92, 25.24], [5.15, 18.34, 25.36], [4.13, 14.09, 25.54], [3.03, 19.44, 25.72], [6.08, 20.63, 26.29], [2.26, 20.71, 26.28], [4.05, 16.64, 26.81], [3.75, 15.06, 26.73], [3.01, 11.11, 26.86], [2.09, 14.95, 26.88], [5.26, 12.07, 27.43], [1.58, 17.52, 27.12], [1.3, 20.11, 27.51], [0.41, 13.12, 27.64], [6.73, 20.14, 27.75], [6.32, 18.6, 27.9], [1.09, 14.49, 28.14], [4.38, 14.41, 28.11], [0.29, 15.82, 28.43], [6.49, 21.29, 28.8], [5.34, 16.63, 29.1], [1.72, 11.5, 29.05], [2.05, 14.06, 29.39], [3.72, 13.95, 29.63], [3.96, 12.37, 29.63], [4.28, 15.08, 30.58], [4.54, 8.52, 45.06], [2.41, 7.79, 44.07], [3.84, 7.07, 42.13], [3.11, 9.26, 41.11], [2.41, 7.8, 39.22], [4.53, 8.53, 38.21], [3.11, 9.26, 36.32], [3.84, 7.07, 35.37], [2.33, 18.74, 32.57], [1.71, 6.34, 33.54], [5.93, 11.44, 45.06], [3.81, 10.71, 44.07], [5.24, 9.99, 42.13], [4.51, 12.17, 41.11], [3.81, 10.72, 39.22], [5.93, 11.45, 38.21], [4.51, 12.18, 36.32], [5.23, 9.99, 35.37], [1.04, 1.23, 32.57], [0.31, 3.42, 33.54], [1.68, 9.98, 45.06], [6.66, 9.25, 44.07], [0.99, 8.53, 42.13], [0.26, 10.71, 41.11], [6.66, 9.26, 39.22], [1.68, 9.99, 38.21], [0.26, 10.72, 36.32], [0.98, 8.53, 35.37], [3.73, 21.66, 32.57], [4.51, 12.18, 33.54], [4.48, 15.82, 45.06], [2.36, 15.09, 44.07], [3.78, 14.36, 42.13], [3.06, 16.55, 41.11], [2.36, 15.09, 39.22], [4.48, 15.82, 38.21], [3.05, 16.55, 36.32], [3.78, 14.36, 35.37], [0.93, 15.82, 32.57], [4.45, 19.47, 33.54], [0.23, 14.36, 45.06], [5.21, 13.63, 44.07], [6.64, 12.9, 42.13], [5.91, 15.09, 41.11], [5.21, 13.63, 39.22], [0.23, 14.36, 38.21], [5.91, 15.09, 36.32], [6.63, 12.91, 35.37], [5.23, 9.99, 32.57], [1.6, 20.93, 33.54], [3.08, 12.9, 45.06], [0.96, 12.17, 44.07], [2.39, 11.45, 42.13], [1.66, 13.63, 41.11], [0.96, 12.18, 39.22], [3.08, 12.91, 38.21], [1.66, 13.64, 36.32], [2.38, 11.45, 35.37], [5.29, 2.69, 32.57], [5.91, 15.09, 33.54], [5.88, 18.74, 45.06], [3.76, 18.0, 44.07], [5.18, 17.28, 42.13], [4.46, 19.47, 41.11], [3.75, 18.01, 39.22], [5.88, 18.74, 38.21], [4.45, 19.47, 36.32], [5.18, 17.28, 35.37], [3.78, 14.36, 32.57], [1.66, 13.63, 33.54], [1.63, 17.28, 45.06], [6.61, 16.54, 44.07], [0.93, 15.82, 42.13], [0.21, 18.01, 41.11], [6.61, 16.55, 39.22], [1.63, 17.28, 38.21], [0.2, 18.01, 36.32], [0.93, 15.82, 35.37], [6.58, 20.2, 32.57], [3.05, 16.55, 33.54], [4.59, 1.23, 45.06], [2.47, 0.5, 44.07], [3.73, 21.66, 42.13], [3.17, 1.96, 41.11], [2.47, 0.5, 39.22], [4.59, 1.23, 38.21], [3.16, 1.96, 36.32], [3.73, 21.66, 35.37], [6.63, 12.91, 32.57], [5.96, 7.8, 33.54], [0.18, 21.65, 45.06], [5.16, 20.92, 44.07], [6.58, 20.2, 42.13], [6.02, 0.5, 41.11], [5.15, 20.93, 39.22], [0.18, 21.66, 38.21], [6.02, 0.5, 36.32], [6.58, 20.2, 35.37], [6.69, 5.61, 32.57], [3.16, 1.96, 33.54], [3.03, 20.19, 45.06], [0.91, 19.46, 44.07], [2.33, 18.74, 42.13], [1.61, 20.93, 41.11], [0.9, 19.47, 39.22], [3.03, 20.2, 38.21], [1.6, 20.93, 36.32], [2.33, 18.74, 35.37], [2.38, 11.45, 32.57], [0.26, 10.72, 33.54], [5.99, 4.15, 45.06], [3.87, 3.41, 44.07], [5.29, 2.69, 42.13], [4.57, 4.88, 41.11], [3.86, 3.42, 39.22], [5.99, 4.15, 38.21], [4.56, 4.88, 36.32], [5.29, 2.69, 35.37], [0.98, 8.53, 32.57], [3.11, 9.26, 33.54], [1.74, 2.69, 45.06], [6.72, 1.96, 44.07], [1.04, 1.23, 42.13], [0.32, 3.42, 41.11], [6.72, 1.96, 39.22], [1.74, 2.69, 38.21], [0.31, 3.42, 36.32], [1.04, 1.23, 35.37], [5.18, 17.28, 32.57], [6.02, 0.5, 33.54], [0.29, 7.06, 45.06], [5.26, 6.33, 44.07], [6.69, 5.61, 42.13], [5.96, 7.8, 41.11], [5.26, 6.34, 39.22], [0.28, 7.07, 38.21], [5.96, 7.8, 36.32], [6.69, 5.61, 35.37], [3.84, 7.07, 32.57], [0.2, 18.01, 33.54], [3.14, 5.6, 45.06], [1.01, 4.87, 44.07], [2.44, 4.15, 42.13], [1.71, 6.34, 41.11], [1.01, 4.88, 39.22], [3.14, 5.61, 38.21], [1.71, 6.34, 36.32], [2.44, 4.15, 35.37], [2.44, 4.15, 32.57], [4.56, 4.88, 33.54]], "relaxed_positions_A": [[2.87, 5.19, 6.78], [3.14, 7.92, 7.68], [3.39, 6.34, 7.7], [5.06, 6.26, 7.94], [5.39, 8.81, 8.3], [1.75, 3.68, 8.25], [0.52, 9.97, 8.54], [6.81, 4.49, 8.91], [2.73, 5.9, 9.23], [6.01, 5.82, 9.21], [0.78, 1.71, 9.44], [0.36, 0.18, 9.59], [6.7, 7.19, 9.71], [5.79, 0.22, 9.83], [1.84, 8.24, 9.89], [5.51, 2.8, 10.23], [5.0, 5.37, 10.46], [4.09, 9.21, 10.49], [3.35, 5.26, 10.61], [3.05, 3.68, 10.54], [4.75, 10.55, 11.06], [0.93, 10.63, 11.06], [4.06, 0.87, 11.62], [2.96, 6.24, 11.79], [1.94, 1.97, 11.98], [5.39, 7.4, 12.1], [5.78, 10.07, 12.28], [6.55, 2.96, 12.33], [0.34, 10.01, 12.5], [0.72, 8.47, 12.57], [6.49, 5.61, 13.35], [6.87, 4.06, 13.43], [0.76, 0.15, 13.63], [1.43, 4.02, 13.65], [1.82, 6.66, 13.85], [5.35, 1.15, 13.95], [4.26, 7.72, 14.24], [3.2, 2.25, 14.36], [6.24, 3.5, 14.86], [2.45, 3.55, 14.89], [4.22, 10.34, 15.29], [3.87, 8.79, 15.35], [3.14, 4.88, 15.43], [2.21, 8.69, 15.55], [5.37, 5.86, 15.82], [1.86, 0.39, 15.82], [1.43, 3.02, 16.1], [0.5, 6.83, 16.22], [6.87, 2.93, 16.29], [6.52, 1.38, 16.35], [1.19, 8.16, 16.76], [4.51, 8.21, 16.79], [0.44, 9.46, 17.29], [6.48, 4.0, 17.41], [5.39, 10.57, 17.7], [1.82, 5.06, 17.8], [2.21, 7.7, 18.0], [2.97, 0.62, 18.02], [3.87, 7.65, 18.22], [4.25, 6.1, 18.29], [2.92, 3.27, 19.05], [3.31, 1.72, 19.12], [4.21, 8.75, 19.33], [4.96, 1.67, 19.34], [5.35, 4.31, 19.55], [1.7, 9.75, 19.65], [0.69, 5.37, 19.94], [6.65, 10.85, 20.06], [2.67, 1.16, 20.56], [5.98, 1.21, 20.58], [0.65, 8.0, 20.99], [0.3, 6.44, 21.05], [6.67, 2.54, 21.13], [5.75, 6.35, 21.24], [1.8, 3.51, 21.52], [5.31, 8.99, 21.52], [4.96, 0.68, 21.8], [4.03, 4.49, 21.92], [3.3, 0.58, 21.99], [2.87, 9.97, 22.05], [4.73, 5.82, 22.46], [0.94, 5.87, 22.48], [3.97, 7.12, 22.98], [2.92, 1.66, 23.1], [1.82, 8.22, 23.39], [5.35, 2.71, 23.49], [5.74, 5.35, 23.7], [6.42, 9.22, 23.71], [0.3, 5.31, 23.92], [0.68, 3.76, 23.99], [6.46, 0.91, 24.79], [6.75, 10.32, 24.82], [0.63, 6.42, 25.01], [1.31, 10.26, 25.03], [1.8, 1.99, 25.28], [5.23, 7.42, 25.35], [4.3, 3.16, 25.65], [3.1, 8.52, 25.73], [6.14, 9.74, 26.25], [2.33, 9.81, 26.27], [4.12, 5.78, 26.78], [3.86, 4.2, 26.78], [3.09, 0.18, 26.9], [2.21, 4.03, 26.91], [5.35, 1.21, 27.47], [1.67, 6.64, 27.12], [1.36, 9.24, 27.51], [0.53, 2.22, 27.73], [6.79, 9.23, 27.71], [6.41, 7.69, 27.81], [1.18, 3.62, 28.16], [4.5, 3.68, 28.22], [0.33, 4.94, 28.39], [6.47, 10.35, 28.77], [5.5, 5.93, 29.19], [1.78, 0.58, 29.23], [2.16, 3.33, 29.45], [3.8, 3.19, 29.66], [4.06, 1.62, 29.71], [4.37, 4.32, 30.66], [2.78, 16.13, 6.78], [3.06, 18.86, 7.68], [3.31, 17.28, 7.7], [4.98, 17.2, 7.94], [5.31, 19.75, 8.3], [1.67, 14.62, 8.25], [0.43, 20.91, 8.54], [6.73, 15.43, 8.91], [2.64, 16.84, 9.23], [5.93, 16.77, 9.21], [0.7, 12.65, 9.44], [0.28, 11.12, 9.59], [6.62, 18.13, 9.71], [5.7, 11.16, 9.83], [1.76, 19.19, 9.89], [5.43, 13.74, 10.23], [4.92, 16.31, 10.46], [4.01, 20.16, 10.49], [3.27, 16.2, 10.61], [2.97, 14.62, 10.54], [4.67, 21.49, 11.06], [0.85, 21.57, 11.06], [3.98, 11.82, 11.62], [2.88, 17.18, 11.79], [1.86, 12.92, 11.98], [5.31, 18.34, 12.1], [5.7, 21.01, 12.28], [6.47, 13.9, 12.33], [0.26, 20.95, 12.5], [0.64, 19.41, 12.57], [6.41, 16.55, 13.35], [6.79, 15.01, 13.43], [0.67, 11.09, 13.63], [1.35, 14.96, 13.65], [1.74, 17.6, 13.85], [5.27, 12.09, 13.95], [4.17, 18.66, 14.24], [3.12, 13.19, 14.36], [6.15, 14.44, 14.86], [2.36, 14.49, 14.89], [4.13, 21.28, 15.29], [3.79, 19.73, 15.35], [3.06, 15.82, 15.43], [2.13, 19.63, 15.55], [5.29, 16.8, 15.82], [1.78, 11.33, 15.82], [1.34, 13.97, 16.1], [0.42, 17.78, 16.22], [6.79, 13.87, 16.29], [6.44, 12.32, 16.35], [1.11, 19.11, 16.76], [4.42, 19.16, 16.79], [0.35, 20.41, 17.29], [6.4, 14.94, 17.41], [5.31, 21.51, 17.7], [1.74, 16.0, 17.8], [2.13, 18.64, 18.0], [2.88, 11.57, 18.02], [3.79, 18.59, 18.22], [4.17, 17.05, 18.29], [2.84, 14.21, 19.05], [3.22, 12.66, 19.12], [4.12, 19.69, 19.33], [4.88, 12.62, 19.34], [5.27, 15.26, 19.55], [1.62, 20.69, 19.65], [0.61, 16.31, 19.94], [6.57, 21.79, 20.06], [2.58, 12.1, 20.56], [5.9, 12.15, 20.58], [0.57, 18.94, 20.99], [0.22, 17.39, 21.05], [6.59, 13.48, 21.13], [5.67, 17.29, 21.24], [1.72, 14.46, 21.52], [5.23, 19.93, 21.52], [4.88, 11.62, 21.8], [3.95, 15.43, 21.92], [3.22, 11.53, 21.99], [2.79, 20.92, 22.05], [4.65, 16.76, 22.46], [0.86, 16.81, 22.48], [3.89, 18.06, 22.98], [2.83, 12.6, 23.1], [1.74, 19.17, 23.39], [5.27, 13.66, 23.49], [5.66, 16.3, 23.7], [6.34, 20.16, 23.71], [0.22, 16.25, 23.92], [0.6, 14.7, 23.99], [6.37, 11.86, 24.74], [6.68, 21.25, 24.86], [0.55, 17.35, 25.03], [1.24, 21.2, 25.09], [1.7, 12.91, 25.25], [5.14, 18.36, 25.37], [4.19, 14.09, 25.63], [3.02, 19.45, 25.76], [6.07, 20.62, 26.29], [2.26, 20.74, 26.33], [4.04, 16.67, 26.85], [3.75, 15.1, 26.77], [2.99, 11.16, 26.8], [2.1, 14.94, 26.9], [5.24, 12.05, 27.3], [1.56, 17.56, 27.15], [1.29, 20.12, 27.55], [0.37, 13.1, 27.6], [6.72, 20.17, 27.77], [6.31, 18.63, 27.94], [1.04, 14.46, 28.11], [4.37, 14.51, 28.21], [0.24, 15.79, 28.43], [6.46, 21.35, 28.79], [5.39, 16.75, 29.18], [1.58, 11.38, 29.18], [2.0, 14.02, 29.38], [3.62, 13.77, 29.49], [3.91, 12.23, 29.45], [4.18, 14.71, 30.69], [4.53, 8.44, 44.87], [2.41, 7.71, 43.88], [3.83, 6.98, 41.93], [3.11, 9.17, 40.92], [2.41, 7.71, 39.02], [4.53, 8.44, 38.02], [3.1, 9.15, 36.11], [3.83, 6.97, 35.12], [2.33, 18.64, 32.33], [1.75, 6.26, 33.32], [5.93, 11.36, 44.87], [3.81, 10.62, 43.88], [5.23, 9.9, 41.93], [4.51, 12.09, 40.92], [3.8, 10.63, 39.02], [5.93, 11.36, 38.02], [4.5, 12.07, 36.13], [5.23, 9.89, 35.17], [1.01, 1.11, 32.33], [0.23, 3.31, 33.38], [1.68, 9.9, 44.87], [6.66, 9.16, 43.88], [0.98, 8.44, 41.93], [0.26, 10.63, 40.92], [6.66, 9.17, 39.02], [1.68, 9.9, 38.02], [0.25, 10.62, 36.12], [0.97, 8.44, 35.16], [3.71, 21.54, 32.36], [4.51, 12.15, 33.32], [4.48, 15.73, 44.87], [2.35, 15.0, 43.88], [3.78, 14.28, 41.93], [3.05, 16.47, 40.92], [2.35, 15.01, 39.02], [4.47, 15.74, 38.02], [3.06, 16.48, 36.14], [3.78, 14.27, 35.24], [0.94, 15.76, 32.36], [4.45, 19.37, 33.35], [0.23, 14.27, 44.87], [5.2, 13.54, 43.88], [6.63, 12.82, 41.93], [5.9, 15.01, 40.92], [5.2, 13.55, 39.02], [0.22, 14.28, 38.02], [5.91, 15.01, 36.14], [6.62, 12.82, 35.18], [5.23, 9.93, 32.38], [1.59, 20.82, 33.34], [3.08, 12.81, 44.87], [0.95, 12.08, 43.88], [2.38, 11.36, 41.93], [1.65, 13.55, 40.92], [0.95, 12.09, 39.02], [3.08, 12.82, 38.02], [1.64, 13.54, 36.13], [2.38, 11.35, 35.16], [5.28, 2.45, 32.45], [5.94, 15.03, 33.39], [5.87, 18.65, 44.87], [3.75, 17.92, 43.88], [5.18, 17.2, 41.93], [4.45, 19.38, 40.92], [3.75, 17.93, 39.02], [5.87, 18.66, 38.02], [4.45, 19.39, 36.13], [5.18, 17.2, 35.19], [3.85, 14.36, 32.36], [1.72, 13.58, 33.33], [1.62, 17.19, 44.87], [6.6, 16.46, 43.88], [0.93, 15.74, 41.93], [0.2, 17.92, 40.92], [6.6, 16.47, 39.02], [1.62, 17.2, 38.02], [0.2, 17.93, 36.13], [0.94, 15.73, 35.19], [6.58, 20.08, 32.35], [3.07, 16.47, 33.37], [4.59, 1.14, 44.87], [2.46, 0.41, 43.88], [3.72, 21.57, 41.93], [3.16, 1.88, 40.92], [2.46, 0.42, 39.02], [4.58, 1.15, 38.02], [3.16, 1.88, 36.13], [3.72, 21.57, 35.19], [6.68, 12.85, 32.37], [5.93, 7.69, 33.3], [0.17, 21.57, 44.87], [5.15, 20.84, 43.88], [6.58, 20.11, 41.93], [6.01, 0.42, 40.92], [5.15, 20.84, 39.02], [0.17, 21.57, 38.02], [6.01, 0.43, 36.13], [6.58, 20.11, 35.19], [6.76, 5.53, 32.31], [3.13, 1.84, 33.37], [3.02, 20.11, 44.87], [0.9, 19.38, 43.88], [2.33, 18.66, 41.93], [1.6, 20.84, 40.92], [0.9, 19.39, 39.02], [3.02, 20.12, 38.02], [1.6, 20.85, 36.13], [2.33, 18.66, 35.19], [2.38, 11.37, 32.35], [0.24, 10.65, 33.36], [5.98, 4.06, 44.87], [3.86, 3.33, 43.88], [5.29, 2.61, 41.93], [4.56, 4.79, 40.92], [3.86, 3.34, 39.02], [5.98, 4.07, 38.02], [4.56, 4.81, 36.14], [5.27, 2.63, 35.17], [0.95, 8.46, 32.34], [3.1, 9.18, 33.3], [1.73, 2.6, 44.87], [6.71, 1.87, 43.88], [1.04, 1.15, 41.93], [0.31, 3.34, 40.92], [6.71, 1.88, 39.02], [1.73, 2.61, 38.02], [0.31, 3.36, 36.11], [1.03, 1.15, 35.2], [5.19, 17.21, 32.34], [6.01, 0.35, 33.37], [0.28, 6.98, 44.87], [5.26, 6.25, 43.88], [6.69, 5.52, 41.93], [5.96, 7.71, 40.92], [5.26, 6.26, 39.02], [0.28, 6.98, 38.02], [5.95, 7.71, 36.11], [6.65, 5.53, 35.12], [3.8, 7.05, 32.17], [0.21, 17.93, 33.36], [3.13, 5.52, 44.87], [1.01, 4.79, 43.88], [2.44, 4.07, 41.93], [1.71, 6.25, 40.92], [1.01, 4.8, 39.02], [3.13, 5.53, 38.02], [1.69, 6.25, 36.1], [2.46, 4.08, 35.16], [2.3, 4.0, 32.49], [4.53, 4.73, 32.92]], "largest_force_eV_per_A": 0.056}, "notes_on_the_results": {"warnings": ["SrSiO₃'s bare levels, and so the dipole, are those of its partly filled plane, and may be far from a real surface's. So may the line-up, where the crystals hardly bond.", "TaP has few states at its Fermi level, which its faces, strain or doping can therefore move, and it's calculated without spin–orbit coupling.", "The joined cell has rearranged, moving an atom of Ta in TaP by 2.1 Å, and another search could end elsewhere.", "Alone, the slab of TaP has rearranged, moving an atom of Ta by 2.0 Å, much as in the joined cell. Its bare levels are that slab's, and the work is measured against it.", "The new slab is one more start, and not a search of the face's reconstructions, and the second joined cell is one more placing. A lower joined cell would have a higher work, and could have another line-up and dipole. The comparison with measurements had each search's own bare slabs and joined cell, so it doesn't test a work that is found this way."]}, "run_times": ["structure search with the learned potential PET-MAD and D3 (390 atoms): 1,087 s on 16 vCPUs (AMD EPYC).", "r²SCAN+rVV10 potentials and edges of a bulk crystal in our DFT code (30 atoms): 16 s on 16 vCPUs (AMD EPYC).", "HSE06 band edges of a bulk crystal in our DFT code (30 atoms): 9 s on 60 vCPUs (AMD EPYC).", "r²SCAN+rVV10 relaxation of a slab in our DFT code (390 atoms): 2,170 s on 60 vCPUs (Intel Xeon).", "r²SCAN+rVV10 single point of a slab in our DFT code (390 atoms): 635 s on 60 vCPUs (AMD EPYC).", "r²SCAN+rVV10 relaxation of a slab in our DFT code, 2 runs (150 to 240 atoms): 415 to 480 s each on 16 vCPUs (AMD EPYC).", "r²SCAN+rVV10 single point of a slab in our DFT code, 2 runs (150 to 240 atoms): 130 to 396 s each on 16 vCPUs (AMD EPYC).", "r²SCAN+rVV10 single point of a slab in our DFT code, 2 runs (390 atoms): 529 to 635 s each on 60 vCPUs (AMD EPYC).", "r²SCAN+rVV10 single point of a slab in our DFT code (240 atoms): 123 s on 32 vCPUs (AMD EPYC).", "r²SCAN+rVV10 single point of a slab in our DFT code, 2 runs (150 atoms): 313 to 433 s each on 16 vCPUs (Intel Xeon).", "potentials and band edges of a bulk crystal in our DFT code, in r²SCAN+rVV10 (30 atoms): 11 s on 16 vCPUs (AMD EPYC).", "r²SCAN+rVV10 relaxation of a slab in our DFT code (150 atoms): 361 s on 16 vCPUs (AMD EPYC).", "search of a film's placings with the learned potential PET-MAD and D3 (390 atoms): 141 s on 16 vCPUs (Intel Xeon).", "r²SCAN+rVV10 relaxation of a slab in our DFT code (390 atoms): 1,302 s on 60 vCPUs (AMD EPYC).", "HSE06 band edges of SrSiO₃, at listed points and over the zone, in our DFT code (30 atoms): 30 s on 16 vCPUs (AMD EPYC)."]}